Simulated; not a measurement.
{"series": "The inversion domain boundary of the type IDB* on (1 0 -1 0) in wurtzite InN, by free carriers", "what_changes": "the free carriers", "about": "These values are gathered from the members' own records, and the series may have further members that aren't given here. A pair of members is compared in the methods that have both. The methods disagree on it if two put it in opposite orders, each by more than any stated margin, and it's otherwise too close to tell if one is within that margin. Signs are counted likewise. A percentage is null where the mean size is within the margin. Agreement between methods doesn't show that they're right.", "quantities": [{"quantity": "the fault's energy, in mJ/m²", "methods_and_checks": [{"for": ["10×10²⁰ free electrons per cm³", "2×10²⁰ free electrons per cm³", "2×10²⁰ free holes per cm³", "10×10²⁰ free holes per cm³"], "about": "r²SCAN relaxed a member in the DFT code, with plane waves and PAW, and any other functional is a single point on that structure, scaled to its own volume but for HSE06 and TASK. The carriers have a uniform background of opposite charge in place of dopants, in the neutral crystal's lattice. The smearing weakens their binding, and a deep level can draw only on the carriers of this short cell. Boundaries of this sort haven't been checked against measurements. The effect of strain or of carriers hasn't been checked against measurements."}, {"for": ["none"], "about": "r²SCAN relaxed a member in the DFT code, with plane waves and PAW, and any other functional is a single point on that structure, scaled to its own volume but for HSE06 and TASK. Boundaries of this sort haven't been checked against measurements."}], "members": [{"member": "10×10²⁰ free electrons per cm³", "note": "In HSE06 the DFT code warned of excitonic_instability. That is a numerical caution on a cell with little or no gap, and not a finding. PBEsol gave no result, as its run crashed, or ran out of time or memory. LDA gave no result, as its run crashed, or ran out of time or memory.", "r2SCAN": 213.0, "HSE06": 199.0}, {"member": "2×10²⁰ free electrons per cm³", "note": "In HSE06 the DFT code warned of excitonic_instability. That is a numerical caution on a cell with little or no gap, and not a finding.", "r2SCAN": 210.0, "HSE06": 196.0, "PBEsol": 207.0, "LDA": 228.0}, {"member": "none", "r2SCAN": 209.0, "HSE06": 194.0, "PBEsol": 207.0, "LDA": 228.0}, {"member": "2×10²⁰ free holes per cm³", "note": "In HSE06 the DFT code warned of excitonic_instability. That is a numerical caution on a cell with little or no gap, and not a finding. PBEsol gave no result, as its run crashed, or ran out of time or memory.", "r2SCAN": 209.0, "HSE06": 194.0, "LDA": 227.0}, {"member": "10×10²⁰ free holes per cm³", "note": "In HSE06 the DFT code warned of excitonic_instability. That is a numerical caution on a cell with little or no gap, and not a finding. PBEsol gave no result, as its run crashed, or ran out of time or memory.", "r2SCAN": 208.0, "HSE06": 194.0, "LDA": 227.0}], "agreement": {"margin": 2.0, "all methods": {"on_each_member's_sign": {"agree": 5, "disagree": 0}, "on_each_pair's_order": {"agree": 4, "disagree": 0, "too_close_to_tell": 6}}, "HSE06 against r2SCAN": {"on_each_member's_sign": {"agree": 5, "disagree": 0}, "on_each_pair's_order": {"agree": 4, "disagree": 0, "too_close_to_tell": 6}, "mean_difference": -14.4, "mean_absolute_difference_as_percent_of_the_mean_size": 6.9, "mean_absolute_difference_in_changes_between_members_as_percent_of_their_mean_size": 27.3}, "LDA against r2SCAN": {"on_each_member's_sign": {"agree": 4, "disagree": 0}, "on_each_pair's_order": {"agree": 0, "disagree": 0, "too_close_to_tell": 6}, "mean_difference": 18.5, "mean_absolute_difference_as_percent_of_the_mean_size": 8.9, "mean_absolute_difference_in_changes_between_members_as_percent_of_their_mean_size": null}, "PBEsol against r2SCAN": {"on_each_member's_sign": {"agree": 2, "disagree": 0}, "on_each_pair's_order": {"agree": 0, "disagree": 0, "too_close_to_tell": 1}, "mean_difference": -2.5, "mean_absolute_difference_as_percent_of_the_mean_size": 1.2, "mean_absolute_difference_in_changes_between_members_as_percent_of_their_mean_size": null}}}]}